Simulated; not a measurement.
{"property": "nucleation of a metal on a surface: a small cluster, flat against heaped", "metal": "Sn", "atoms": 3, "substrate": "bare β-Si₃N₄(0001)", "series": ["Sn clusters on bare β-Si₃N₄(0001), by the number of atoms", "Clusters of 3 atoms on bare β-Si₃N₄(0001), by the metal", "Clusters of 3 Sn atoms, by the substrate"], "slab": "The slab was cut from the bulk crystal, with five atomic planes. Its lowest layers are held at the bulk's places, and their cut bonds are capped with H. Its top was annealed with the learned potential PET-MAD-S 1.6, and r²SCAN+rVV10 then chose among several forms. Its cell has 123 atoms. This is the cleaved face, whose threefold Si and twofold N atoms have states in the gap. The crystal's own narrow channels run straight through the slab, to its held back. So a structure in which the slab's atoms have moved far can count some of that gain as binding.", "method": "Plane-wave PAW DFT, with a dipole correction, a 2×2 k-mesh and 0.03 eV of Gaussian smearing, from which the energies are extrapolated to none. r²SCAN+rVV10 (cutoff 510 eV) chose the structures. PBEsol (510 eV) and rev-vdW-DF2 (510 eV) relaxed those again wherever they give a value, with no wider search. All are on r²SCAN+rVV10's lattice. In the DFT code each final energy had a search for lower electronic states with collinear spins, which doesn't try every magnetic order. There is no spin–orbit, zero-point or thermal term, and no vibrations were calculated. The free atom is in each method's lowest state, which needn't be the real atom's.", "search": "The learned potentials PET-MAD-S v1.6.0 and PET-OMat-S v1.0.0 (with D3) and a third one relaxed 390 random, grown and altered starts, and any that split or came within 4.3 Å of its periodic image was dropped. r²SCAN+rVV10 at 450 eV on a 1×1 k-mesh shifted off Γ began to relax 9 of their low structures, and went on with 5, of which 3 had the full settings. A potential also chose some of the relaxations' steps, but every structure here ends on DFT's own forces (at most 0.06 eV/Å, or 0.08 in the other relaxed methods).", "definitions": "A cluster is heaped if an atom sits on top of others, or stands over 1.2 Å above one and clearly further from the slab, so an upright one counts. Any other is called flat, and can be tilted, puckered or even three-dimensional. Either may be a saddle. One under which a bond of the slab has parted counts apart, as reacted. Reactions, alloying and defects weren't searched for. But for their difference, the energies are of the lower of flat and heaped, and a positive binding is a gain.", "known_errors": "This method missed our own marks against measurements. In r²SCAN+rVV10, dimers' binding on metals had a median error of 47% (0.09 eV; always guessing the measured median gives 34%), too strong in 6 of 14, with the right sign in 10 of 11 changes over 0.1 eV. Lone atoms' binding, nearly all on metals, had a median error of 26% (0.53 eV; always guessing the measured median gives 15%), too strong in 21 of 26, with the right sign in 48 of 62 changes over 0.1 eV. Whether the flat cluster of six is the lower gave the observed wetting in 50 of 59 pairs, and wrongly said 'wets' in 9 and 'does not wet' in 0, while guessing that metals alone are wetted gets 50. No nitride, silica or passivated face was among these. A search of twice the effort from another seed, on 25 random pairs of this sort, ended over 0.1 eV lower for 8 of 129 structures and as much higher for 1 (by at most 1.2 eV, or 11% of that one's binding against free atoms). It found 6 forms that the first hadn't, and missed 3. With a denser mesh (and a metal one layer thicker) or a wider sheet, the binding per atom of 12 clusters of four against free atoms moved by at most 0.09 eV (2%). Heaped less flat moved by at most 0.11 eV (10% of its mean size), but for one case whose new search missed the lowest heap, by 2.0 eV.", "doubts": ["Some of these results are doubtful; see the notes after them."], "energies_eV": {"heaped less flat, for the whole cluster (positive if flat is lower)": {"r²SCAN+rVV10": 2.89}, "binding per atom, against lone adatoms": {"r²SCAN+rVV10": 0.41, "PBEsol": 0.39, "rev-vdW-DF2": 0.32}, "binding of the last atom, against a lone adatom": {"r²SCAN+rVV10": 0.72, "PBEsol": 0.71, "rev-vdW-DF2": 0.67}, "binding per atom, against free atoms": {"r²SCAN+rVV10": 4.41, "PBEsol": 4.52, "rev-vdW-DF2": 4.35}}, "agreement_on_the_sign": {"binding per atom, against lone adatoms": "all 3 methods agree"}, "changes_of_form": ["In PBEsol the heaped cluster became flat.", "In rev-vdW-DF2 the heaped cluster became flat."], "structures_in_r²SCAN+rVV10": {"surface_cell_ang": [[13.16, 0.0], [-6.58, 11.4]], "flat": {"shape": "planar", "raised_atoms": 0, "distances_between_neighbours_ang": [3.41, 3.41, 3.42], "each_atom's_nearest_in_the_slab_ang": ["N 2.13", "N 2.13", "N 2.13"], "heights_over_the_clean_slab's_highest_atom_but_H_ang": [1.52, 1.52, 1.52], "largest_move_of_a_slab_atom_but_H_ang": 0.38, "bader_charge_e": 1.97, "atoms'_Hirshfeld_moments_muB": [0.0, 0.0, 0.0], "moment_of_the_cell_muB": 0.0, "highest_filled_and_lowest_empty_level_on_the_mesh_from_the_vacuum_eV": [-5.54, -4.6], "binding_within_the_cluster_lifted_off_and_frozen_eV": 4.15, "binding_of_that_frozen_cluster_to_the_slab_eV": 9.09, "distance_to_its_periodic_image_ang": 10.1, "atoms_from_its_middle_ang": ["Sn -0.79 -1.81 0.00", "Sn 1.96 0.22 0.00", "Sn -1.17 1.58 0.00"], "nearest_slab_atoms_ang": ["N -0.21 2.29 -1.77", "N -1.88 -1.33 -1.77", "N 2.09 -0.96 -1.77", "Si -2.62 0.23 -1.72", "Si 1.11 -2.38 -1.72", "Si 1.51 2.15 -1.72", "Si -1.49 -2.21 -3.20", "Si -1.18 2.40 -3.20", "Si 2.66 -0.18 -3.20"]}, "heaped": {"shape": "planar", "raised_atoms": 1, "distances_between_neighbours_ang": [2.92, 2.92], "each_atom's_nearest_in_the_slab_ang": ["N 2.15", "N 3.97", "N 2.31, N 2.38, Si 2.63"], "heights_over_the_clean_slab's_highest_atom_but_H_ang": [1.37, 3.19, 1.03], "largest_move_of_a_slab_atom_but_H_ang": 0.38, "bader_charge_e": 1.39, "atoms'_Hirshfeld_moments_muB": [0.1, -0.1, 0.0], "moment_of_the_cell_muB": 0.0, "highest_filled_and_lowest_empty_level_on_the_mesh_from_the_vacuum_eV": [-5.08, -4.31], "binding_within_the_cluster_lifted_off_and_frozen_eV": 4.83, "binding_of_that_frozen_cluster_to_the_slab_eV": 5.53, "distance_to_its_periodic_image_ang": 9.1, "atoms_from_its_middle_ang": ["Sn 1.33 -1.70 -0.49", "Sn 0.11 0.24 1.33", "Sn -1.44 1.46 -0.83"], "nearest_slab_atoms_ang": ["N 1.72 -0.48 -2.23", "N -2.39 -0.21 -2.11", "N -0.12 3.02 -2.07", "Si -3.27 2.86 -2.10", "Si 3.35 -0.88 -2.11", "Si -0.49 -2.99 -2.08", "Si -2.01 0.56 -3.61", "N -0.29 0.74 -3.55", "N -2.66 2.14 -3.60", "Si 0.75 -0.65 -3.59", "N -2.48 4.49 -1.87"]}}, "lone_adatom": {"binding_against_the_free_atom_eV": {"r²SCAN+rVV10": 4.01, "PBEsol": 4.13, "rev-vdW-DF2": 4.03}, "in_r²SCAN+rVV10": {"each_atom's_nearest_in_the_slab_ang": ["N 2.42, N 2.48, Si 2.67"], "heights_over_the_clean_slab's_highest_atom_but_H_ang": [1.2], "largest_move_of_a_slab_atom_but_H_ang": 0.42, "bader_charge_e": 0.84, "atoms'_Hirshfeld_moments_muB": [0.0], "moment_of_the_cell_muB": 0.0, "highest_filled_and_lowest_empty_level_on_the_mesh_from_the_vacuum_eV": [-5.18, -3.42]}}, "free_atom's_unpaired_electrons": {"r²SCAN+rVV10": 2.0, "PBEsol": 2.0, "rev-vdW-DF2": 2.0, "HSE06+D3(BJ)": 2.0}, "clean_slab_in_r²SCAN+rVV10": {"band_edges_from_the_vacuum_on_a_3x3_mesh_through_Gamma_eV": [-6.19, -3.34]}, "other_runs": "Those of the lone adatom, the clean slab and the other references are in this pair's record of two atoms, and each smaller cluster's in its own.", "notes_on_the_results": {"doubts": ["The program questioned the state or energy of the lone adatom in HSE06+D3(BJ) (dispersion_reference_change), the heaped cluster in r²SCAN+rVV10 (unconfirmed_state), the free atom in PBEsol (fractionally_occupied_shell) and the free atom in rev-vdW-DF2 (fractionally_occupied_shell)."]}, "run_times": ["relaxations with a learned potential, and not DFT, 4 runs (126 atoms): 1 to 19 s each on one shared H100.", "search for a cluster's structures on the learned potential PET-MAD-S v1.6.0 (126 atoms): 932 s on 8 vCPUs (AMD EPYC).", "search for a cluster's structures on the learned potential PET-OMat-S v1.0.0 (126 atoms): 1,068 s on 8 vCPUs (AMD EPYC).", "r²SCAN+rVV10 points of a first look at a cluster, in the DFT code, 3 runs (126 atoms): 86 to 202 s each on 8 vCPUs (AMD EPYC, Intel Xeon).", "r²SCAN+rVV10 points of a first look at a cluster (first steps chosen on PET-MAD-S v1.6.0, corrected to them), in the DFT code, 4 runs (126 atoms): 86 to 323 s each on 8 vCPUs (AMD EPYC, Intel Xeon).", "r²SCAN+rVV10 points of a first look at a cluster (first steps chosen on PET-OMat-S v1.0.0, corrected to them), in the DFT code, 2 runs (126 atoms): 122 to 139 s each on 8 vCPUs (AMD EPYC, AMD EPYC 9755).", "r²SCAN+rVV10 points that relax a cluster (first steps chosen on PET-MAD-S v1.6.0, corrected to them), in the DFT code, 3 runs (126 atoms): 196 to 1,405 s each on 8 vCPUs (Intel Xeon).", "r²SCAN+rVV10 points that relax a cluster, in the DFT code (126 atoms): 135 s on 8 vCPUs (Intel Xeon).", "r²SCAN+rVV10 points that relax a cluster (first steps chosen on PET-OMat-S v1.0.0, corrected to them), in the DFT code (126 atoms): 82 s on 8 vCPUs (AMD EPYC).", "r²SCAN+rVV10 points that relax a cluster, with the search for lower states (first steps chosen on PET-MAD-S v1.6.0, corrected to them), in the DFT code (126 atoms): 546 s on 16 vCPUs (Intel Xeon).", "r²SCAN+rVV10 points that relax a cluster, with the search for lower states, in the DFT code (126 atoms): 490 s on 16 vCPUs (AMD EPYC).", "r²SCAN+rVV10 points that relax a cluster, with the search for lower states (first steps chosen on PET-OMat-S v1.0.0, corrected to them), in the DFT code (126 atoms): 704 s on 16 vCPUs (AMD EPYC).", "PBEsol points that relax a cluster, with the search for lower states (first steps chosen on PET-MAD-S v1.6.0, corrected to them), in the DFT code (126 atoms): 285 s on 16 vCPUs (Intel Xeon).", "rev-vdW-DF2 points that relax a cluster, with the search for lower states (first steps chosen on PET-MAD-S v1.6.0, corrected to them), in the DFT code (126 atoms): 154 s on 16 vCPUs (AMD EPYC).", "r²SCAN+rVV10 single points of a cluster lifted off its slab, with the search for lower states, in the DFT code, 2 runs (3 atoms): 63 to 406 s each on 8 vCPUs (AMD EPYC, Intel Xeon).", "PBEsol points that relax a cluster, with the search for lower states (first steps chosen on PET-OMat-S v1.0.0, corrected to them), in the DFT code (126 atoms): 879 s on 16 vCPUs (AMD EPYC).", "PBEsol points that relax a cluster, with the search for lower states, in the DFT code (126 atoms): 798 s on 16 vCPUs (Intel Xeon).", "rev-vdW-DF2 points that relax a cluster, with the search for lower states (first steps chosen on PET-OMat-S v1.0.0, corrected to them), in the DFT code (126 atoms): 1,418 s on 16 vCPUs (Intel Xeon).", "rev-vdW-DF2 points that relax a cluster, with the search for lower states, in the DFT code (126 atoms): 989 s on 16 vCPUs (Intel Xeon)."]}